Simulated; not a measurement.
{"property": "nucleation of a metal on a surface: a small cluster, flat against heaped", "metal": "Ag", "atoms": 3, "substrate": "Rh(111)", "series": ["Ag clusters on Rh(111), by the number of atoms", "Clusters of 3 atoms on Rh(111), by the metal", "Clusters of 3 Ag atoms, by the substrate"], "slab": "The slab was cut from the bulk crystal, and its lowest 32 atoms are held. Its cell has 64 atoms.", "method": "Plane-wave PAW DFT, with a dipole correction, a 3×3 k-mesh and 0.15 eV of Gaussian smearing, from which the energies are extrapolated to none. PBEsol (cutoff 420 eV) chose the structures. r²SCAN+rVV10 (450 eV) and RPBE (420 eV) relaxed those again wherever they give a value, with no wider search. Each of these has its own lattice constant. In the DFT code each final energy had a search for lower electronic states with collinear spins, which doesn't try every magnetic order. There is no spin–orbit, zero-point or thermal term, and no vibrations were calculated. The free atom is in each method's lowest state, which needn't be the real atom's.", "search": "The learned potentials PET-MAD-S v1.6.0 and PET-OMat-S v1.0.0 (with D3) relaxed 200 random, grown and altered starts, and any that split or came within 4.3 Å of its periodic image was dropped. PBEsol at 420 eV on a 2×2 k-mesh shifted off Γ began to relax 12 of their low structures, and went on with 6, of which 4 had the full settings. A potential also chose some of the relaxations' steps, but every structure here ends on DFT's own forces (at most 0.06 eV/Å, or 0.08 in the other relaxed methods).", "definitions": "A cluster is heaped if an atom sits on top of others, or stands over 1.2 Å above one and clearly further from the slab, so an upright one counts. Any other is called flat, and can be tilted, puckered or even three-dimensional. Either may be a saddle. One under which a bond of the slab has parted counts apart, as reacted. Reactions, alloying and defects weren't searched for. But for their difference, the energies are of the lower of flat and heaped, and a positive binding is a gain.", "known_errors": "This method missed our own marks against measurements. In r²SCAN+rVV10, dimers' binding on metals had a median error of 47% (0.09 eV; always guessing the measured median gives 34%), too strong in 6 of 14, with the right sign in 10 of 11 changes over 0.1 eV. Lone atoms' binding, nearly all on metals, had a median error of 26% (0.53 eV; always guessing the measured median gives 15%), too strong in 21 of 26, with the right sign in 48 of 62 changes over 0.1 eV. Whether the flat cluster of six is the lower gave the observed wetting in 50 of 59 pairs, and wrongly said 'wets' in 9 and 'does not wet' in 0, while guessing that metals alone are wetted gets 50. No nitride, silica or passivated face was among these. A search of twice the effort from another seed, on 25 random pairs of this sort, ended over 0.1 eV lower for 8 of 129 structures and as much higher for 1 (by at most 1.2 eV, or 11% of that one's binding against free atoms). It found 6 forms that the first hadn't, and missed 3. With a denser mesh (and a metal one layer thicker) or a wider sheet, the binding per atom of 12 clusters of four against free atoms moved by at most 0.09 eV (2%). Heaped less flat moved by at most 0.11 eV (10% of its mean size), but for one case whose new search missed the lowest heap, by 2.0 eV.", "doubts": ["Some of these results are doubtful; see the notes after them."], "energies_eV": {"heaped less flat, for the whole cluster (positive if flat is lower)": {"PBEsol": 1.26, "r²SCAN+rVV10": 1.35, "RPBE": 0.81}, "binding per atom, against lone adatoms": {"PBEsol": 0.18, "r²SCAN+rVV10": 0.18, "RPBE": 0.09}, "binding of the last atom, against a lone adatom": {"PBEsol": 0.36, "r²SCAN+rVV10": 0.36, "RPBE": 0.18}, "energy per atom over the bulk metal": {"PBEsol": 0.12, "r²SCAN+rVV10": 0.13, "RPBE": -0.04}, "binding per atom, against free atoms": {"PBEsol": 2.97, "r²SCAN+rVV10": 3.04, "RPBE": 2.06}}, "agreement_on_the_sign": {"heaped less flat, for the whole cluster (positive if flat is lower)": "all 3 methods agree", "binding per atom, against lone adatoms": "all 3 methods agree"}, "structures_in_PBEsol": {"surface_cell_ang": [[10.69, 0.0], [5.35, 9.26]], "flat": {"shape": "planar", "raised_atoms": 0, "distances_between_neighbours_ang": [2.8, 2.8, 2.8], "each_atom's_nearest_in_the_slab_ang": ["Rh 2.70, Rh 2.73, Rh 2.74", "Rh 2.70, Rh 2.73, Rh 2.73", "Rh 2.70, Rh 2.73, Rh 2.73"], "heights_over_the_clean_slab's_highest_atom_but_H_ang": [2.23, 2.23, 2.23], "largest_move_of_a_slab_atom_but_H_ang": 0.04, "bader_charge_e": 0.21, "atoms'_Hirshfeld_moments_muB": [0.0, 0.0, 0.0], "moment_of_the_cell_muB": 0.0, "work_function_eV": 4.41, "binding_within_the_cluster_lifted_off_and_frozen_eV": 2.91, "binding_of_that_frozen_cluster_to_the_slab_eV": 6.0, "distance_to_its_periodic_image_ang": 7.9, "atoms_from_its_middle_ang": ["Ag -1.40 -0.81 0.00", "Ag 1.40 -0.81 0.00", "Ag 0.00 1.61 0.00"], "nearest_slab_atoms_ang": ["Rh -2.71 -1.56 -2.23", "Rh 0.00 3.13 -2.23", "Rh 2.71 -1.56 -2.23", "Rh -1.37 0.79 -2.22", "Rh 0.00 -1.58 -2.22", "Rh 1.37 0.79 -2.22"]}, "heaped": {"shape": "planar", "raised_atoms": 1, "distances_between_neighbours_ang": [2.64, 2.64, 2.78], "each_atom's_nearest_in_the_slab_ang": ["Rh 2.70, Rh 2.74, Rh 2.75", "Rh 2.70, Rh 2.74, Rh 2.75", "Rh 4.55"], "heights_over_the_clean_slab's_highest_atom_but_H_ang": [2.24, 2.24, 4.49], "largest_move_of_a_slab_atom_but_H_ang": 0.03, "bader_charge_e": 0.14, "atoms'_Hirshfeld_moments_muB": [0.0, 0.0, 0.0], "moment_of_the_cell_muB": 0.0, "work_function_eV": 4.57, "binding_within_the_cluster_lifted_off_and_frozen_eV": 3.04, "binding_of_that_frozen_cluster_to_the_slab_eV": 4.6, "distance_to_its_periodic_image_ang": 7.9, "atoms_from_its_middle_ang": ["Ag -0.69 1.20 -0.75", "Ag 0.70 -1.20 -0.75", "Ag -0.01 0.00 1.50"], "nearest_slab_atoms_ang": ["Rh 1.99 -1.96 -2.99", "Rh -0.70 2.71 -2.99", "Rh 0.66 0.38 -2.99", "Rh -2.05 0.37 -2.98", "Rh -0.71 -1.96 -2.98"]}}, "lone_adatom": {"binding_against_the_free_atom_eV": {"PBEsol": 2.79, "r²SCAN+rVV10": 2.87, "RPBE": 1.97}, "in_PBEsol": {"each_atom's_nearest_in_the_slab_ang": ["Rh 2.68, Rh 2.68, Rh 2.68"], "heights_over_the_clean_slab's_highest_atom_but_H_ang": [2.17], "largest_move_of_a_slab_atom_but_H_ang": 0.03, "bader_charge_e": 0.12, "atoms'_Hirshfeld_moments_muB": [0.0], "moment_of_the_cell_muB": 0.0, "work_function_eV": 4.77}}, "free_atom's_unpaired_electrons": {"PBEsol": 1.0, "r²SCAN+rVV10": 1.0, "RPBE": 1.0}, "bulk_metal_cohesive_energy_eV": {"PBEsol": 3.09, "r²SCAN+rVV10": 3.17, "RPBE": 2.02}, "clean_slab_in_PBEsol": {"work_function_eV": 5.29}, "other_runs": "Those of the lone adatom, the clean slab and the other references are in this pair's record of two atoms, and each smaller cluster's in its own.", "notes_on_the_results": {"doubts": ["The clean slab is magnetic in r²SCAN+rVV10, which may be an artefact, and the energies there include whatever of that magnetism the metal quenches."]}, "run_times": ["search for a cluster's structures on the learned potential PET-MAD-S v1.6.0 (67 atoms): 328 s on 8 vCPUs (Intel Xeon).", "search for a cluster's structures on the learned potential PET-OMat-S v1.0.0 (67 atoms): 226 s on 8 vCPUs (AMD EPYC).", "PBEsol points of a first look at a cluster (first steps chosen on PET-MAD-S v1.6.0, corrected to them), in the DFT code, 6 runs (67 atoms): 47 to 148 s each on 8 vCPUs (AMD EPYC, AMD EPYC 9755, Intel Xeon).", "PBEsol points of a first look at a cluster (first steps chosen on PET-OMat-S v1.0.0, corrected to them), in the DFT code, 6 runs (67 atoms): 47 to 130 s each on 8 vCPUs (AMD EPYC, AMD EPYC 9755, Intel Xeon).", "PBEsol points that relax a cluster, with the search for lower states (first steps chosen on PET-MAD-S v1.6.0, corrected to them), in the DFT code, 3 runs (67 atoms): 302 to 855 s each on 16 vCPUs (AMD EPYC, Intel Xeon).", "PBEsol points that relax a cluster, with the search for lower states (first steps chosen on PET-OMat-S v1.0.0, corrected to them), in the DFT code (67 atoms): 312 s on 16 vCPUs (AMD EPYC).", "r²SCAN+rVV10 points that relax a cluster, with the search for lower states (first steps chosen on PET-MAD-S v1.6.0, corrected to them), in the DFT code, 2 runs (67 atoms): 423 to 481 s each on 16 vCPUs (AMD EPYC).", "RPBE points that relax a cluster, with the search for lower states (first steps chosen on PET-MAD-S v1.6.0, corrected to them), in the DFT code, 2 runs (67 atoms): 346 to 347 s each on 16 vCPUs (AMD EPYC).", "PBEsol single points of a cluster lifted off its slab, with the search for lower states, in the DFT code, 2 runs (3 atoms): 21 s each on 8 vCPUs (AMD EPYC, Intel Xeon)."]}